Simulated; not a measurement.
{"property": "nucleation of a metal on a surface: a small cluster, flat against heaped", "metal": "Zn", "atoms": 6, "substrate": "Ir(111)", "series": ["Zn clusters on Ir(111), by the number of atoms", "Clusters of 6 atoms on Ir(111), by the metal", "Clusters of 6 Zn atoms, by the substrate"], "slab": "The slab was cut from the bulk crystal, and its lowest 32 atoms are held. Its cell has 64 atoms.", "method": "Plane-wave PAW DFT, with a dipole correction, a 3×3 k-mesh and 0.15 eV of Gaussian smearing, from which the energies are extrapolated to none. r²SCAN+rVV10 (cutoff 570 eV) chose the structures. RPBE (420 eV) and PBEsol (420 eV) relaxed those again wherever they give a value, with no wider search. Each of these has its own lattice constant. In the DFT code each final energy had a search for lower electronic states with collinear spins, which doesn't try every magnetic order. There is no spin–orbit, zero-point or thermal term, and no vibrations were calculated. The free atom is in each method's lowest state, which needn't be the real atom's.", "search": "The learned potentials PET-MAD-S v1.6.0 and PET-OMat-S v1.0.0 (with D3) relaxed 200 random, grown and altered starts, and any that split or came within 4.3 Å of its periodic image was dropped. r²SCAN+rVV10 at 450 eV on a 2×2 k-mesh shifted off Γ began to relax 18 of their low structures, and went on with 5, of which 3 had the full settings. A potential also chose some of the relaxations' steps, but every structure here ends on DFT's own forces (at most 0.06 eV/Å, or 0.08 in the other relaxed methods).", "definitions": "A cluster is heaped if an atom sits on top of others, or stands over 1.2 Å above one and clearly further from the slab, so an upright one counts. Any other is called flat, and can be tilted, puckered or even three-dimensional. Either may be a saddle. One under which a bond of the slab has parted counts apart, as reacted. Reactions, alloying and defects weren't searched for. But for their difference, the energies are of the lower of flat and heaped, and a positive binding is a gain.", "known_errors": "This method missed our own marks against measurements. In r²SCAN+rVV10, dimers' binding on metals had a median error of 47% (0.09 eV; always guessing the measured median gives 34%), too strong in 6 of 14, with the right sign in 10 of 11 changes over 0.1 eV. Lone atoms' binding, nearly all on metals, had a median error of 26% (0.53 eV; always guessing the measured median gives 15%), too strong in 21 of 26, with the right sign in 48 of 62 changes over 0.1 eV. Whether the flat cluster of six is the lower gave the observed wetting in 50 of 59 pairs, and wrongly said 'wets' in 9 and 'does not wet' in 0, while guessing that metals alone are wetted gets 50. No nitride, silica or passivated face was among these. A search of twice the effort from another seed, on 25 random pairs of this sort, ended over 0.1 eV lower for 8 of 129 structures and as much higher for 1 (by at most 1.2 eV, or 11% of that one's binding against free atoms). It found 6 forms that the first hadn't, and missed 3. With a denser mesh (and a metal one layer thicker) or a wider sheet, the binding per atom of 12 clusters of four against free atoms moved by at most 0.09 eV (2%). Heaped less flat moved by at most 0.11 eV (10% of its mean size), but for one case whose new search missed the lowest heap, by 2.0 eV.", "doubts": ["Some of these results are doubtful; see the notes after them."], "energies_eV": {"heaped less flat, for the whole cluster (positive if flat is lower)": {"r²SCAN+rVV10": 0.91, "RPBE": 0.63, "PBEsol": 0.87}, "binding per atom, against lone adatoms": {"r²SCAN+rVV10": 0.2, "RPBE": 0.11, "PBEsol": 0.18}, "binding of the last atom, against a lone adatom": {"r²SCAN+rVV10": 0.4, "RPBE": 0.25, "PBEsol": 0.36}, "energy per atom over the bulk metal": {"r²SCAN+rVV10": -0.59, "RPBE": -0.54, "PBEsol": -0.54}, "binding per atom, against free atoms": {"r²SCAN+rVV10": 2.28, "RPBE": 1.28, "PBEsol": 2.12}, "binding against two clusters, of 4 and 2 atoms": {"r²SCAN+rVV10": 0.72, "RPBE": 0.44, "PBEsol": 0.68}, "binding against two clusters, of 3 and 3 atoms": {"r²SCAN+rVV10": 0.46, "RPBE": 0.26, "PBEsol": 0.44}}, "agreement_on_the_sign": {"heaped less flat, for the whole cluster (positive if flat is lower)": "all 3 methods agree", "binding per atom, against lone adatoms": "all 3 methods agree"}, "structures_in_r²SCAN+rVV10": {"surface_cell_ang": [[10.84, 0.0], [5.42, 9.39]], "flat": {"shape": "planar", "raised_atoms": 0, "distances_between_neighbours_ang": [2.64, 2.64, 2.64, 2.64, 2.64, 2.64, 2.69, 2.69, 2.69], "each_atom's_nearest_in_the_slab_ang": ["Ir 2.54, Ir 2.54, Ir 2.61", "Ir 2.54, Ir 2.54, Ir 2.61", "Ir 2.60, Ir 2.60, Ir 2.65", "Ir 2.60, Ir 2.60, Ir 2.65", "Ir 2.54, Ir 2.54, Ir 2.61", "Ir 2.60, Ir 2.60, Ir 2.65"], "heights_over_the_clean_slab's_highest_atom_but_H_ang": [2.05, 2.05, 2.11, 2.11, 2.05, 2.11], "largest_move_of_a_slab_atom_but_H_ang": 0.07, "bader_charge_e": 1.79, "atoms'_Hirshfeld_moments_muB": [0.0, 0.0, 0.0, 0.0, 0.0, 0.0], "moment_of_the_cell_muB": 0.0, "work_function_eV": 4.48, "binding_within_the_cluster_lifted_off_and_frozen_eV": 1.62, "binding_of_that_frozen_cluster_to_the_slab_eV": 12.05, "distance_to_its_periodic_image_ang": 5.6, "atoms_from_its_middle_ang": ["Zn 2.64 -1.52 -0.03", "Zn -2.64 -1.53 -0.03", "Zn -1.35 0.78 0.03", "Zn 1.35 0.78 0.03", "Zn 0.00 3.05 -0.03", "Zn 0.00 -1.56 0.03"], "nearest_slab_atoms_ang": ["Ir 2.75 0.03 -2.03", "Ir 1.41 2.37 -2.03", "Ir -1.35 -2.40 -2.03", "Ir -2.75 0.03 -2.03", "Ir 1.35 -2.40 -2.03", "Ir -1.41 2.37 -2.03", "Ir -4.09 -2.36 -2.04", "Ir 4.09 -2.36 -2.04", "Ir 0.00 4.72 -2.04", "Ir 0.00 0.00 -2.11"]}, "heaped": {"shape": "three-dimensional", "raised_atoms": 1, "distances_between_neighbours_ang": [2.45, 2.45, 2.46, 2.47, 2.64, 2.75, 2.76, 3.26], "each_atom's_nearest_in_the_slab_ang": ["Ir 3.47", "Ir 2.54, Ir 2.59, Ir 2.73", "Ir 2.55, Ir 2.56, Ir 2.62", "Ir 2.56, Ir 2.58, Ir 2.60", "Ir 2.51, Ir 2.55, Ir 2.57", "Ir 2.54, Ir 2.58, Ir 2.62"], "heights_over_the_clean_slab's_highest_atom_but_H_ang": [3.24, 2.12, 2.06, 2.07, 2.0, 2.07], "largest_move_of_a_slab_atom_but_H_ang": 0.07, "bader_charge_e": 1.7, "atoms'_Hirshfeld_moments_muB": [0.0, 0.0, 0.0, 0.0, 0.0, 0.0], "moment_of_the_cell_muB": 0.0, "work_function_eV": 4.42, "binding_within_the_cluster_lifted_off_and_frozen_eV": 1.29, "binding_of_that_frozen_cluster_to_the_slab_eV": 11.48, "distance_to_its_periodic_image_ang": 5.5, "atoms_from_its_middle_ang": ["Zn 0.09 0.68 0.98", "Zn 0.91 -1.34 -0.14", "Zn 2.20 1.10 -0.20", "Zn -0.62 2.73 -0.19", "Zn -0.54 -3.55 -0.26", "Zn -2.04 0.37 -0.19"], "nearest_slab_atoms_ang": ["Ir 0.82 -2.78 -2.23", "Ir -3.33 -0.44 -2.22", "Ir 3.51 1.93 -2.22", "Ir -0.59 -5.18 -2.22", "Ir 2.16 -0.45 -2.23", "Ir -0.59 4.30 -2.22", "Ir -2.00 -2.77 -2.23", "Ir -1.98 1.94 -2.24", "Ir 0.78 1.94 -2.23", "Ir -0.60 -0.44 -2.23"]}}, "lone_adatom": {"binding_against_the_free_atom_eV": {"r²SCAN+rVV10": 2.07, "RPBE": 1.17, "PBEsol": 1.94}, "in_r²SCAN+rVV10": {"each_atom's_nearest_in_the_slab_ang": ["Ir 2.52, Ir 2.52, Ir 2.52"], "heights_over_the_clean_slab's_highest_atom_but_H_ang": [1.94], "largest_move_of_a_slab_atom_but_H_ang": 0.07, "bader_charge_e": 0.46, "atoms'_Hirshfeld_moments_muB": [0.0], "moment_of_the_cell_muB": 0.0, "work_function_eV": 5.01}}, "free_atom's_unpaired_electrons": {"r²SCAN+rVV10": 0.0, "RPBE": 0.0, "PBEsol": 0.0}, "bulk_metal_cohesive_energy_eV": {"r²SCAN+rVV10": 1.69, "RPBE": 0.74, "PBEsol": 1.58}, "clean_slab_in_r²SCAN+rVV10": {"work_function_eV": 5.57}, "other_runs": "Those of the lone adatom, the clean slab and the other references are in this pair's record of two atoms, and each smaller cluster's in its own.", "notes_on_the_results": {"doubts": ["With 4 Zn a learned potential gave a lower structure that came too near its periodic image, such as an endless chain, so a larger cell may hold a lower and longer shape."]}, "run_times": ["search for a cluster's structures on the learned potential PET-MAD-S v1.6.0 (70 atoms): 671 s on 8 vCPUs (AMD EPYC).", "search for a cluster's structures on the learned potential PET-OMat-S v1.0.0 (70 atoms): 320 s on 8 vCPUs (AMD EPYC).", "r²SCAN+rVV10 points of a first look at a cluster (first steps chosen on PET-MAD-S v1.6.0, corrected to them), in the DFT code, 9 runs (70 atoms): 17 to 21 s each on one H100.", "r²SCAN+rVV10 points of a first look at a cluster (first steps chosen on PET-OMat-S v1.0.0, corrected to them), in the DFT code, 9 runs (70 atoms): 15 to 16 s each on one H100.", "r²SCAN+rVV10 points that relax a cluster (first steps chosen on PET-MAD-S v1.6.0, corrected to them), in the DFT code (70 atoms): 23 s on one H100.", "r²SCAN+rVV10 points that relax a cluster, with the search for lower states (first steps chosen on PET-MAD-S v1.6.0, corrected to them), in the DFT code, 3 runs (70 atoms): 48 to 50 s each on one H100.", "RPBE points that relax a cluster, with the search for lower states (first steps chosen on PET-MAD-S v1.6.0, corrected to them), in the DFT code, 2 runs (70 atoms): 30 s each on one H100.", "PBEsol points that relax a cluster, with the search for lower states (first steps chosen on PET-MAD-S v1.6.0, corrected to them), in the DFT code, 2 runs (70 atoms): 26 s each on one H100.", "r²SCAN+rVV10 single points of a cluster lifted off its slab, with the search for lower states, in the DFT code, 2 runs (6 atoms): 10 to 12 s each on one H100."]}